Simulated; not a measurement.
{"series": "Ordered monolayers: R–COOH → RCOO* + ½ H₂; bare TiC(100); 3.06 molecules per nm²", "what_changes": "the tail", "about": "These values are gathered from the members' own records, and the series may have further members that aren't given here. A pair of members is compared in the methods that have both. The methods disagree on it if two put it in opposite orders, each by more than any stated margin, and it's otherwise too close to tell if one is within that margin. Signs are counted likewise. A percentage is null where the mean size is within the margin. Agreement between methods doesn't show that they're right.", "quantities": [{"quantity": "the energy of the equation, per molecule, in eV", "methods_and_checks": ["Plane-wave PAW DFT in VASP 6.6.1, at 0 K with no vibrations. rev-vdW-DF2 relaxed the structures, and r²SCAN+rVV10, optB88-vdW and BEEF-vdW are single points on those. This slab is thin: with four more planes, two layers' changes of work function moved by 0.10 and 0.06 eV (5 and 19%), and the energy moved by at most 0.05 eV (4%). These calculations missed our marks against measured monolayers, as their changes of work function are off by 69 to 87%, mostly too negative, and their energies are unchecked. A second, harder search of 55 random layers found a packing over 0.1 eV lower for 3 of them, by up to 0.3 eV (16%). It moved their changes of work function, which depend strongly on the packing, by about 0.14 eV (12%) on average, and by up to 1.6 eV."], "members": [{"member": "R = phenyl", "rev-vdW-DF2": -1.25, "r²SCAN+rVV10": -1.35, "optB88-vdW": -1.51, "BEEF-vdW": -0.94}, {"member": "R = 1H,1H,2H,2H-perfluorodecyl", "rev-vdW-DF2": -1.6, "r²SCAN+rVV10": -1.79, "optB88-vdW": -2.2, "BEEF-vdW": -1.6}], "agreement": {"margin": 0.1, "all methods": {"on_each_member's_sign": {"agree": 2, "disagree": 0}, "on_each_pair's_order": {"agree": 1, "disagree": 0}}, "r²SCAN+rVV10 against rev-vdW-DF2": {"on_each_member's_sign": {"agree": 2, "disagree": 0}, "on_each_pair's_order": {"agree": 1, "disagree": 0}, "mean_difference": -0.145, "mean_absolute_difference_as_percent_of_the_mean_size": 10.2, "mean_absolute_difference_in_changes_between_members_as_percent_of_their_mean_size": 25.7}, "optB88-vdW against rev-vdW-DF2": {"on_each_member's_sign": {"agree": 2, "disagree": 0}, "on_each_pair's_order": {"agree": 1, "disagree": 0}, "mean_difference": -0.43, "mean_absolute_difference_as_percent_of_the_mean_size": 30.2, "mean_absolute_difference_in_changes_between_members_as_percent_of_their_mean_size": 97.1}, "BEEF-vdW against rev-vdW-DF2": {"on_each_member's_sign": {"agree": 2, "disagree": 0}, "on_each_pair's_order": {"agree": 1, "disagree": 0}, "mean_difference": 0.155, "mean_absolute_difference_as_percent_of_the_mean_size": 10.9, "mean_absolute_difference_in_changes_between_members_as_percent_of_their_mean_size": 88.6}}}, {"quantity": "the change of work function, in eV", "methods_and_checks": ["Plane-wave PAW DFT in VASP 6.6.1, at 0 K with no vibrations. rev-vdW-DF2 relaxed the structures, and r²SCAN+rVV10, optB88-vdW and BEEF-vdW are single points on those. This slab is thin: with four more planes, two layers' changes of work function moved by 0.10 and 0.06 eV (5 and 19%), and the energy moved by at most 0.05 eV (4%). These calculations missed our marks against measured monolayers, as their changes of work function are off by 69 to 87%, mostly too negative, and their energies are unchecked. A second, harder search of 55 random layers found a packing over 0.1 eV lower for 3 of them, by up to 0.3 eV (16%). It moved their changes of work function, which depend strongly on the packing, by about 0.14 eV (12%) on average, and by up to 1.6 eV."], "members": [{"member": "R = phenyl", "rev-vdW-DF2": -0.74, "r²SCAN+rVV10": -0.73, "optB88-vdW": -0.72, "BEEF-vdW": -0.61}, {"member": "R = 1H,1H,2H,2H-perfluorodecyl", "rev-vdW-DF2": 1.21, "r²SCAN+rVV10": 1.25, "optB88-vdW": 1.25, "BEEF-vdW": 1.36}], "agreement": {"margin": 0.3, "all methods": {"on_each_member's_sign": {"agree": 2, "disagree": 0}, "on_each_pair's_order": {"agree": 1, "disagree": 0}}, "r²SCAN+rVV10 against rev-vdW-DF2": {"on_each_member's_sign": {"agree": 2, "disagree": 0}, "on_each_pair's_order": {"agree": 1, "disagree": 0}, "mean_difference": 0.025, "mean_absolute_difference_as_percent_of_the_mean_size": 2.6, "mean_absolute_difference_in_changes_between_members_as_percent_of_their_mean_size": 1.5}, "optB88-vdW against rev-vdW-DF2": {"on_each_member's_sign": {"agree": 2, "disagree": 0}, "on_each_pair's_order": {"agree": 1, "disagree": 0}, "mean_difference": 0.03, "mean_absolute_difference_as_percent_of_the_mean_size": 3.1, "mean_absolute_difference_in_changes_between_members_as_percent_of_their_mean_size": 1.0}, "BEEF-vdW against rev-vdW-DF2": {"on_each_member's_sign": {"agree": 2, "disagree": 0}, "on_each_pair's_order": {"agree": 1, "disagree": 0}, "mean_difference": 0.14, "mean_absolute_difference_as_percent_of_the_mean_size": 14.4, "mean_absolute_difference_in_changes_between_members_as_percent_of_their_mean_size": 1.0}}}]}